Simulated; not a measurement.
{"series": "Pairs of O on a site of C with a defect on a site of Si in 4H-SiC, at the charge +2", "what_changes": "the partner", "about": "These values are gathered from the members' own records, and the series may have further members that aren't given here. A pair of members is compared in the methods that have both. The methods disagree on it if two put it in opposite orders, each by more than any stated margin, and it's otherwise too close to tell if one is within that margin. Signs are counted likewise. A percentage is null where the mean size is within the margin. Agreement between methods doesn't show that they're right.", "quantities": [{"quantity": "the relaxation volume with the Fermi level tied to the conduction band's edge, in Å³", "methods_and_checks": ["Plane-wave PAW DFT, from supercells' stresses, with each method on its own lattice. Against measurements, and as a share of their mean size, HSE06 missed the volumes of 12 dopants in Si, Ge, GaAs and diamond by 20% on average, the pressure shifts of 16 levels in Si, Ge, GaAs and InP by 19%, and the traceless dipoles of 6 defects in Si and diamond by 26%, with every clear sign right. Most of those levels' shifts are largely the band's own. No other host was checked, and so no oxide or nitride."], "members": [{"member": "As on a site of Si", "HSE06": 3.9, "DD-r²SCAN": 4.1, "r²SCAN": 4.3}, {"member": "C on a site of Si", "HSE06": -8.0, "DD-r²SCAN": -7.8, "r²SCAN": -7.7}, {"member": "Ge on a site of Si", "HSE06": 2.3, "DD-r²SCAN": 2.4, "r²SCAN": 2.6}, {"member": "P on a site of Si", "HSE06": 0.4, "DD-r²SCAN": 0.6, "r²SCAN": 0.7}, {"member": "Ti on a site of Si", "HSE06": 3.3, "DD-r²SCAN": 3.5, "r²SCAN": 3.6}], "agreement": {"margin": 0.7, "all methods": {"on_each_member's_sign": {"agree": 4, "disagree": 0, "too_close_to_tell": 1}, "on_each_pair's_order": {"agree": 9, "disagree": 0, "too_close_to_tell": 1}}, "DD-r²SCAN against HSE06": {"on_each_member's_sign": {"agree": 4, "disagree": 0, "too_close_to_tell": 1}, "on_each_pair's_order": {"agree": 9, "disagree": 0, "too_close_to_tell": 1}, "mean_difference": 0.18, "mean_absolute_difference_as_percent_of_the_mean_size": 5.0, "mean_absolute_difference_in_changes_between_members_as_percent_of_their_mean_size": 0.7}, "r²SCAN against HSE06": {"on_each_member's_sign": {"agree": 4, "disagree": 0, "too_close_to_tell": 1}, "on_each_pair's_order": {"agree": 9, "disagree": 0, "too_close_to_tell": 1}, "mean_difference": 0.32, "mean_absolute_difference_as_percent_of_the_mean_size": 8.9, "mean_absolute_difference_in_changes_between_members_as_percent_of_their_mean_size": 0.7}}}]}